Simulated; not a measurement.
{"formula": "Fr5Br4F", "space_group": "I4", "property": "relaxed structure and formation energy", "method": {"name": "r²SCAN+rVV10", "program": "dft", "known_error": "On compounds with a large volume per atom in our tests, it missed measured formation enthalpies by 0.06 eV per atom and volumes by 1.7% on average."}, "notes": ["The values with spin–orbit coupling rest on a further run, with no atom moved. All the others leave it out.", "The hull is built from a list of measured and predicted phases of these elements, in the same method. Most of those were relaxed by a learned potential and then loosely by DFT, which in a few left the potential's cell as it was.", "A label such as Fr1 counts that element's sites, in the structure's order.", "The formation energy is relative to bcc Fr (a calculated form, as the solid has never been made), solid Br₂ and F₂ molecules.", "Our list of phases has no other structure of this formula, so none was compared.", "Nearly all the compounds of Fr from which the hull is built are copies of like elements' compounds, so a missing competing phase is likelier than usual.", "Francium has no stable isotope, so this crystal is radioactive.", "The gap of a halide in r²SCAN+rVV10 is typically 25 to 35% too narrow, by our tests.", "With spin–orbit coupling a gap in r²SCAN+rVV10 is usually too narrow, so it needn't be nearer the real one than the gap without."], "values": {"formation_energy_eV_per_atom": -2.083, "energy_above_hull_meV_per_atom": 77, "band_gap_eV": 4.27, "gap_is_direct": true, "least_direct_gap_eV": 4.27, "density_g_per_cm3": 5.34, "volume_Å3_per_atom": 45.17, "magnetic_order": "none", "formation_energy_with_spin_orbit_eV_per_atom": -2.084, "band_gap_with_spin_orbit_eV": 4.02, "least_direct_gap_with_spin_orbit_eV": 4.1, "dimensions_of_bonding": 3, "is_polar": true, "nearest_neighbours_Å": {"Fr–F": 2.94, "Fr–Br": 3.56}, "neighbours": {"Fr1": "1 F at 2.94 Å and 4 Br at 3.56 Å [FrFBr₄ square pyramid]", "Fr2": "1 F at 3.13 Å and 5 Br at 3.60 to 3.76 Å [FrFBr₅ octahedron, angles 80 to 102°]", "Br": "6 Fr at 3.56 to 3.76 Å", "F": "5 Fr (1 at 2.94 and 4 at 3.13 Å)"}, "lowest_mixture_of_other_formulas": [{"formula": "FrBr", "space_group": "Pm-3m", "share_of_atoms": 0.8, "formation_energy_eV_per_atom": -1.992, "structure_is_by_analogy": true}, {"formula": "FrF", "space_group": "Fm-3m", "share_of_atoms": 0.2, "formation_energy_eV_per_atom": -2.829, "structure_is_by_analogy": true}], "energy_above_that_mixture_meV_per_atom": 77}, "structure": {"cell": {"a": 11.153, "c": 7.262}, "sites": [["Fr", "2a", 0, 0, 0], ["Fr", "8c", 0.0909, 0.2641, 0.4458], ["Br", "8c", 0.0845, 0.3056, 0.9431], ["F", "2a", 0, 0, 0.4046]], "relaxed_in": "r²SCAN+rVV10", "before_relaxation": {"source": "a guess, made by putting other elements into another crystal's structure, with its cell estimated from like compounds, by learned potentials and a fit to DFT's volumes", "space_group": "I4", "cell": {"a": 11.343, "c": 7.422}, "sites": [["Fr", "2a", 0, 0, 0], ["Fr", "8c", 0.089, 0.2676, 0.438], ["Br", "8c", 0.0874, 0.3024, 0.9342], ["F", "2a", 0, 0, 0.399]]}}, "notes_on_the_results": {"notes": ["DFT reaches this structure both by itself and after a learned potential has taken the relaxation's first steps. No distortion of lower symmetry was looked for, except any that an order of spins or orbitals brings, so the crystal may be unstable against one.", "The relaxed crystal is itself among the listed phases, one built by analogy with a form of Cs₅Br₄F.", "No moments survive from a start with parallel spins.", "The band gap is direct, at Γ. The valence bands are as high at a point near k = (0, 0, 0.13), to within 0.01 eV. Here k is in the reciprocal axes of the conventional cell."]}, "run_times": {"relaxation_and_ground_state": ["The learned potential PET-MAD, first guess at the structure, which DFT may not use (10 atoms): 12 s on 4 vCPUs (Intel Xeon).", "r²SCAN+rVV10 single point, 3 runs (10 atoms): from 95 s (3×3×3 k-mesh) to 3.8 min (3×3×3 k-mesh, spin-polarised) on 4 vCPUs (Intel Xeon), summing to 8.2 min.", "r²SCAN+rVV10 relaxation, 2 runs (10 atoms): 5.0 min (3×3×3 k-mesh, 4 steps) and 7.3 min (24 k-points, 7 steps) on 4 vCPUs (Intel Xeon).", "r²SCAN+rVV10 relaxation (10 atoms, 96 k-points, 2 steps): 33 s on 16 vCPUs (AMD EPYC).", "r²SCAN+rVV10 single point with band energies (10 atoms, 24 k-points, bands at 37 k-points): 35 s on 16 vCPUs (Intel Xeon).", "r²SCAN+rVV10 single point with band energies (10 atoms, 24 k-points, bands at 12 k-points): 2.0 min on 4 vCPUs (Intel Xeon).", "r²SCAN+rVV10+SOC single point with band energies, 2 runs (10 atoms, 3×3×3 k-mesh): 2.6 min (bands at 9 k-points) and 8.0 min (with a search for the band edges over many further k-points) on 16 vCPUs (Intel Xeon).", "Together these used 4.6 vCPU-hours."]}}